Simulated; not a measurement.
{"series": "Defects on a site of Si in 3C-SiC, at the charge -1", "what_changes": "the guest", "about": "These values are gathered from the members' own records, and the series may have further members that aren't given here. A pair of members is compared in the methods that have both. The methods disagree on it if two put it in opposite orders, each by more than any stated margin, and it's otherwise too close to tell if one is within that margin. Signs are counted likewise. A percentage is null where the mean size is within the margin. Agreement between methods doesn't show that they're right.", "quantities": [{"quantity": "the relaxation volume with the Fermi level tied to the valence band's edge, in Å³", "methods_and_checks": ["Plane-wave PAW DFT, from supercells' stresses, with each method on its own lattice. Against measurements, and as a share of their mean size, HSE06 missed the volumes of 12 dopants in Si, Ge, GaAs and diamond by 20% on average, the pressure shifts of 16 levels in Si, Ge, GaAs and InP by 19%, and the traceless dipoles of 6 defects in Si and diamond by 26%, with every clear sign right. Most of those levels' shifts are largely the band's own. No other host was checked, and so no oxide or nitride."], "members": [{"member": "Ag on a site of Si", "HSE06": 9.1, "DD-r²SCAN": 9.3, "r²SCAN": 9.1}, {"member": "Al on a site of Si", "HSE06": 3.8, "DD-r²SCAN": 3.8, "r²SCAN": 3.7}, {"member": "Au on a site of Si", "HSE06": 9.2, "DD-r²SCAN": 9.4, "r²SCAN": 9.3}, {"member": "B on a site of Si", "HSE06": -6.2, "DD-r²SCAN": -6.0, "r²SCAN": -6.1}, {"member": "Be on a site of Si", "HSE06": 0.1, "DD-r²SCAN": 0.3, "r²SCAN": -0.1}, {"member": "Co on a site of Si", "HSE06": 3.8, "DD-r²SCAN": 3.8, "r²SCAN": 3.4}, {"member": "Cu on a site of Si", "HSE06": 3.9, "DD-r²SCAN": 3.8, "r²SCAN": 3.6}, {"member": "Fe on a site of Si", "HSE06": 4.7, "DD-r²SCAN": 4.8, "r²SCAN": 4.2}, {"member": "Ga on a site of Si", "HSE06": 4.6, "DD-r²SCAN": 4.5, "r²SCAN": 4.4}, {"member": "Mg on a site of Si", "HSE06": 7.8, "DD-r²SCAN": 7.8, "r²SCAN": 7.6}, {"member": "Mn on a site of Si", "HSE06": 5.0, "DD-r²SCAN": 5.1, "r²SCAN": 4.4}, {"member": "Ni on a site of Si", "HSE06": 3.1, "DD-r²SCAN": 3.1, "r²SCAN": 2.8}, {"member": "Pt on a site of Si", "HSE06": 7.4, "DD-r²SCAN": 7.7, "r²SCAN": 7.6}, {"member": "Rh on a site of Si", "HSE06": 5.9, "DD-r²SCAN": 6.3, "r²SCAN": 6.0}, {"member": "Sc on a site of Si", "HSE06": 10.1, "DD-r²SCAN": 10.2, "r²SCAN": 10.0}, {"member": "Zn on a site of Si", "HSE06": 5.6, "DD-r²SCAN": 5.5, "r²SCAN": 5.1}, {"member": "a vacancy of Si", "HSE06": 2.5, "DD-r²SCAN": 2.5, "r²SCAN": 2.5}, {"member": "vanadium on a site of Si", "HSE06": 6.3, "DD-r²SCAN": 6.4, "r²SCAN": 6.0}], "agreement": {"margin": 0.7, "all methods": {"on_each_member's_sign": {"agree": 17, "disagree": 0, "too_close_to_tell": 1}, "on_each_pair's_order": {"agree": 128, "disagree": 0, "too_close_to_tell": 25}}, "DD-r²SCAN against HSE06": {"on_each_member's_sign": {"agree": 17, "disagree": 0, "too_close_to_tell": 1}, "on_each_pair's_order": {"agree": 133, "disagree": 0, "too_close_to_tell": 20}, "mean_difference": 0.0889, "mean_absolute_difference_as_percent_of_the_mean_size": 2.2, "mean_absolute_difference_in_changes_between_members_as_percent_of_their_mean_size": 4.0}, "r²SCAN against HSE06": {"on_each_member's_sign": {"agree": 17, "disagree": 0, "too_close_to_tell": 1}, "on_each_pair's_order": {"agree": 131, "disagree": 0, "too_close_to_tell": 22}, "mean_difference": -0.178, "mean_absolute_difference_as_percent_of_the_mean_size": 4.2, "mean_absolute_difference_in_changes_between_members_as_percent_of_their_mean_size": 6.8}}}]}